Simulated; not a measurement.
{"formula": "Cs2Y6N2Te7", "space_group": "C2/m", "property": "orbital make-up of the electronic states", "method": {"name": "r²SCAN+rVV10, with Löwdin's projections of the states", "program": "our DFT code", "known_error": "In our tests on 61 crystals, our DFT code and VASP agreed within 0.05 eV on a centre and 1 point on a share nine times in ten, but another choice of orbitals often changes a share by 10 to 60% of itself, and typically moves a centre by 0.1 eV, or by 0.3 for an early metal's d and 0.7 for a metal's p."}, "notes": ["Our DFT code projects the states on free atoms' orbitals, made orthogonal by Löwdin's method, and our own script averages over energy, so counts and shares are approximate.", "A shell's centre is the mean energy of the middle 80% of its filled states, over all its element's atoms, and its marks are the means around their 10% and 90% points. Its count includes its share of the bonds, so a formally empty shell has one too.", "What a shell has below the lowest energy that is counted, as in the 2s bands of N, O and F, is left out, so its count can be short.", "Energies are from the valence-band top, and states are counted down to −12 eV, or −17 for Cs 5p and Te 5s. A shell may have gaps between its marks, so its centre is a mean and needn't be a level. Weight in a distant band can pull a mark far out, and the centre too.", "The shares of the highest filled and the lowest empty state are means over any states that are degenerate with them. Those within 0.3 eV can differ, since a flatter band nearby can outweigh that state.", "The rest of the states lies in shells that aren't named, such as most elements' outer s, or in no orbital, as between the atoms. Most metals' empty p shells aren't projected on, so their neighbours' counts and shares take in part of that weight.", "The empty d shell of Cs isn't projected on, so the other atoms' shares take in part of that weight.", "The d shell of Y is wide enough to take in part of the neighbours' states, so its weight in the filled states can be too high.", "These states are calculated without spin–orbit coupling, which would split Cs 5p and Te 5p.", "The remaining notes are on the crystal's structure and ground state.", "Without spin–orbit coupling, a narrow gap in r²SCAN+rVV10 of a compound of Sb, Te, Hg or Tl can be too wide as well as too narrow.", "With spin–orbit coupling a gap in r²SCAN+rVV10 is usually too narrow, so it needn't be nearer the real one than the gap without."], "values": {"filled_shells": {"Cs 5p": {"electrons_per_atom": 6.0, "centre_eV": -8.79, "lower_mark_eV": -9.2, "upper_mark_eV": -8.6}, "Y 4d": {"electrons_per_atom": 1.7, "centre_eV": -2.47, "lower_mark_eV": -7.4, "upper_mark_eV": -1.2}, "N 2p": {"electrons_per_atom": 4.1, "centre_eV": -2.2, "lower_mark_eV": -3.4, "upper_mark_eV": -1.0}, "Te 5s": {"electrons_per_atom": 1.7, "centre_eV": -10.49, "lower_mark_eV": -10.8, "upper_mark_eV": -9.4}, "Te 5p": {"electrons_per_atom": 4.8, "centre_eV": -1.97, "lower_mark_eV": -3.3, "upper_mark_eV": -0.9}}, "shares_within_0.3_eV_of_the_valence_band_top_percent": {"Te 5p": 87, "N 2p": 7, "Y 4d": 4, "the rest": 2}, "shares_within_0.3_eV_of_the_conduction_band_bottom_percent": {"Y 4d": 81, "Te 5p": 10, "Te 5s": 1, "the rest": 8}, "shares_of_the_highest_filled_state_percent": {"Te 5p": 90, "N 2p": 8, "the rest": 1}, "shares_of_the_lowest_empty_state_percent": {"Y 4d": 83, "Te 5p": 7, "Te 5s": 1, "the rest": 9}}, "structure": {"cell": {"a": 23.864, "b": 4.191, "c": 11.353, "beta": 103.77}, "sites": [["Cs", "4i", 0.0655, 0, 0.6969], ["Y", "4i", 0.1653, 0, 0.3892], ["Y", "4i", 0.2156, 0, 0.1296], ["Y", "4i", 0.4089, 0, 0.8632], ["N", "4i", 0.1377, 0, 0.1941], ["Te", "2a", 0, 0, 0], ["Te", "4i", 0.2396, 0, 0.6615], ["Te", "4i", 0.3359, 0, 0.0595], ["Te", "4i", 0.4241, 0, 0.5946]], "relaxed_in": "r²SCAN+rVV10", "starting_structure": "a guess, made by putting other elements into another crystal's structure, and relaxing or resizing it with learned potentials"}, "ground_state": {"method": "r²SCAN+rVV10", "program": "our DFT code", "energy_above_hull_meV_per_atom": 0, "magnetic_order": "none"}, "notes_on_the_results": {"notes": ["The highest energy at which Cs 5p holds most of the states is −8.56 eV, and the next band begins 4.65 eV above that."]}, "run_times": {"this_property": ["Our DFT code, r²SCAN+rVV10 single point with density of states (17 atoms, 108 k-points, 980-point k-mesh for the density of states): 2.7 min on 16 vCPUs (Intel Xeon)."]}}